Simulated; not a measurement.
{"formula": "Al2B12H12", "space_group": "Fm-3", "property": "relaxed structure and formation energy", "method": {"name": "r²SCAN", "program": "dft", "known_error": "On layered and molecular crystals in our tests, it missed measured formation enthalpies by 0.09 eV per atom on average, and without dispersion forces made volumes 4% too large. Its competing phases and elements may have used any of our builds. Put on one zero, their energies agreed within 0.13 meV per atom in nine of ten, but about one magnetic run in fifty ended in another state."}, "notes": ["A learned potential took the relaxation's first steps, and DFT finished it. No distortion of lower symmetry was looked for, except any that an order of spins or orbitals brings, so the crystal may be unstable against one.", "The hull is built from a list of measured and predicted phases of these elements, in the same method. Most of those were relaxed by a learned potential and then loosely by DFT, which in a few left the potential's cell as it was.", "The formation energy leaves out zero-point energy, which matters with so much hydrogen.", "The cohesive energy is relative to free atoms, and not to free molecules.", "The formation energy is relative to fcc Al, α-rhombohedral B and H₂ molecules.", "Our list of phases has no other structure of this formula, so none was compared.", "In a crystal of molecules, the gap in r²SCAN was typically 35 to 45% narrower than by G₀W₀ in our tests."], "structure": {"cell": {"a": 10.459}, "sites": [["Al", "8c", 0.25, 0.25, 0.25], ["B", "48h", 0, 0.0842, 0.1376], ["H", "48h", 0, 0.1427, 0.2364]], "relaxed_in": "r²SCAN", "before_relaxation": {"source": "a guess, made by putting other elements into another crystal's structure, and relaxing or resizing it with learned potentials", "space_group": "Fm-3", "cell": {"a": 10.346}, "sites": [["Al", "8c", 0.25, 0.25, 0.25], ["B", "48h", 0, 0.0848, 0.1391], ["H", "48h", 0, 0.1431, 0.2394]]}}, "values": {"formation_energy_eV_per_atom": -0.081, "energy_above_hull_meV_per_atom": 59, "cohesive_energy_eV_per_atom": 4.29, "band_gap_eV": 3.54, "gap_is_direct": false, "least_direct_gap_eV": 3.73, "density_g_per_cm3": 1.14, "volume_Å3_per_atom": 11.0, "magnetic_order": "none", "dimensions_of_bonding": 0, "is_polar": false, "nearest_neighbours_Å": {"B–H": 1.2, "Al–H": 2.85}, "neighbours": {"Al": "12 H at 2.85 Å [distorted AlH₁₂ icosahedron]", "B": "1 H at 1.20 Å and 5 B (1 at 1.76 and 4 at 1.78 Å)", "H": "1 B at 1.20 Å and 2 Al at 2.85 Å"}, "lowest_mixture_of_other_formulas": [{"formula": "AlB12H12", "space_group": "P-1", "share_of_atoms": 0.962, "formation_energy_eV_per_atom": -0.145, "structure_is_by_analogy": true}, {"formula": "Al", "share_of_atoms": 0.038}], "energy_above_that_mixture_meV_per_atom": 59}, "notes_on_the_results": {"notes": ["Through its 12 H, Al shares edges with 6 Al. That count leaves out B.", "The strongest bonds, judged by their lengths, form separate B₁₂H₁₂ groups and single Al atoms, and the shortest contact between those is H–H at 2.26 Å. That joins two of one kind of part, and not parts of different kinds. Between atoms other than H it is Al–B at 3.35 Å.", "The relaxed crystal is itself among the listed phases, one built by analogy with a form of TlB₆H₆.", "No moments survive from a start with parallel spins.", "The band gap is indirect, from Γ to X. The least direct gap lies at X."]}, "run_times": {"relaxation_and_ground_state": ["The learned potential PET-MAD, first guess at the structure, which DFT may not use (26 atoms): 11 s on 4 vCPUs (AMD EPYC).", "r²SCAN single point (26 atoms, 3×3×3 k-mesh, spin-polarised): 8 s on 4 vCPUs (Intel Xeon).", "r²SCAN relaxation (26 atoms, 3×3×3 k-mesh, 6 steps): 10 s on 4 vCPUs (Intel Xeon).", "r²SCAN relaxation (26 atoms, 5×5×5 k-mesh, 2 steps): 5 s on 16 vCPUs (Intel Xeon).", "r²SCAN single point with band energies, 2 runs (26 atoms, 3×3×3 k-mesh): 7 s (bands at 19 k-points) and 8 s (bands at 6 k-points) on 4 vCPUs (Intel Xeon).", "Together these used 4.3 vCPU-minutes."]}}